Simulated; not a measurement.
{"series": "Single impacts of Ar on α-quartz SiO₂(0001) with 9.7 geminal silanols per nm², after adding 2.8 HCl per nm², along the normal, aimed at point 1 of an evenly scattered sequence", "what_changes": "the impact's energy", "about": "These values are gathered from the members' own records, and the series may have further members that aren't given here. A pair of members is compared in the methods that have both. The methods disagree on it if two put it in opposite orders, each by more than any stated margin, and it's otherwise too close to tell if one is within that margin. Signs are counted likewise. A percentage is null where the mean size is within the margin. Agreement between methods doesn't show that they're right.", "quantities": [{"quantity": "the share of its energy that the projectile takes away, in %", "methods_and_checks": ["Each value is from one trajectory of a neutral atom into a slab at rest, by Born–Oppenheimer dynamics in VASP in the functional that is named. It hasn't been checked against measurements. The periodic cells are small, which can change what leaves and the damage. Such cells were tested against much larger ones with Ar, on a learned potential. Where either cell lost an atom off its top, both lost as many in about 70%. The counts of broken bonds differed by 28% of their mean. Bonds are judged by distance."], "members": [{"member": "25 eV", "note": "In r²SCAN: The Ar is reflected, and keeps 0.79 eV (3.2% of its energy). Knocked off the top: HCl (loose before the impact) and HCl (loose before the impact). Once relaxed, atoms of the slab that have moved by over 1 Å: 1 Cl and 3 H (the deepest began 0.7 Å above the host's top). The furthest move is 2.19 Å. Bonds between its remaining atoms that are broken: none. New ones: none. Its own record lists a doubt.", "r²SCAN": 3.2}, {"member": "50 eV", "note": "In r²SCAN: The Ar is reflected, and keeps 1.39 eV (2.8% of its energy). Knocked off the top: HCl (loose before the impact) and HCl (loose before the impact). The impact reaches the slab's back, so the slab wasn't relaxed. Its own record lists a doubt.", "r²SCAN": 2.8}]}, {"quantity": "the projectile's greatest depth beneath the host's highest atom, in Å", "methods_and_checks": ["Each value is from one trajectory of a neutral atom into a slab at rest, by Born–Oppenheimer dynamics in VASP in the functional that is named. It hasn't been checked against measurements."], "members": [{"member": "25 eV", "note": "Its own record lists a doubt.", "r²SCAN": -0.06}, {"member": "50 eV", "note": "Its own record lists a doubt.", "r²SCAN": 1.42}]}, {"quantity": "the greatest kinetic energy of any of the slab's atoms, in eV", "methods_and_checks": ["Each value is from one trajectory of a neutral atom into a slab at rest, by Born–Oppenheimer dynamics in VASP in the functional that is named. It hasn't been checked against measurements."], "members": [{"member": "25 eV", "note": "Its own record lists a doubt.", "r²SCAN": 7.5}, {"member": "50 eV", "note": "Its own record lists a doubt.", "r²SCAN": 17.68}]}, {"quantity": "the potential energy at the step with the greatest force on the projectile, in eV", "methods_and_checks": ["Single points in VASP on structures from one r²SCAN trajectory for each member, counted from the slab at rest and the projectile far away. All the methods share those structures, and what an impact leaves is partly chance, so their agreement doesn't make a jump between members a trend. No such energy has been checked against a measurement."], "members": [{"member": "25 eV", "note": "Its own record lists a doubt.", "r²SCAN": 7.74, "r²SCAN+rVV10": 7.58, "PBEsol": 7.48, "RPBE": 8.4}, {"member": "50 eV", "note": "Its own record lists a doubt.", "r²SCAN": 14.89, "r²SCAN+rVV10": 14.72, "PBEsol": 14.23, "RPBE": 15.43}], "agreement": {"margin": 0.2, "all methods": {"on_each_member's_sign": {"agree": 2, "disagree": 0}, "on_each_pair's_order": {"agree": 1, "disagree": 0}}, "r²SCAN+rVV10 against r²SCAN": {"on_each_member's_sign": {"agree": 2, "disagree": 0}, "on_each_pair's_order": {"agree": 1, "disagree": 0}, "mean_difference": -0.165, "mean_absolute_difference_as_percent_of_the_mean_size": 1.5, "mean_absolute_difference_in_changes_between_members_as_percent_of_their_mean_size": 0.1}, "PBEsol against r²SCAN": {"on_each_member's_sign": {"agree": 2, "disagree": 0}, "on_each_pair's_order": {"agree": 1, "disagree": 0}, "mean_difference": -0.46, "mean_absolute_difference_as_percent_of_the_mean_size": 4.1, "mean_absolute_difference_in_changes_between_members_as_percent_of_their_mean_size": 5.6}, "RPBE against r²SCAN": {"on_each_member's_sign": {"agree": 2, "disagree": 0}, "on_each_pair's_order": {"agree": 1, "disagree": 0}, "mean_difference": 0.6, "mean_absolute_difference_as_percent_of_the_mean_size": 5.3, "mean_absolute_difference_in_changes_between_members_as_percent_of_their_mean_size": 1.7}}}]}